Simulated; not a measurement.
{"series": "Local modes of Cl_O–N_O(0) across hosts", "what_changes": "the host", "about": "These values are gathered from the members' own records, and the series may have further members that aren't given here. A pair of members is compared in the methods that have both. The methods disagree on it if two put it in opposite orders, each by more than any stated margin, and it's otherwise too close to tell if one is within that margin. Signs are counted likewise. A percentage is null where the mean size is within the margin. Agreement between methods doesn't show that they're right.", "quantities": [{"quantity": "the harmonic wavenumber of the highest local vibrational mode of the defect's light atoms and their neighbours, in cm⁻¹", "methods_and_checks": ["Plane-wave PAW DFT in VASP, by finite displacements, in cells of 64 to 224 sites. Each method relaxes the defect itself, on one fixed lattice. A mode counts as local only outside the host's phonon bands, so a defect with none may still vibrate faster than one whose mode lies in a gap between them. Another method's value is for the mode that is highest in r²SCAN, though it may not be that method's own highest. It's r²SCAN's value times their ratio, which may be from a smaller cell or fewer k-points. A small v is a vacancy. For modes of heavier atoms, r²SCAN passed a check against 45 measured lines in semiconductors, with none in an oxide. It found no mode for one. Its harmonic values of the rest were 2.0% off on average and 9% at worst, and its changes between defects in one host were 8% off, with the right sign in 269 of the 270 that were over 3%. HSE06 was about 2% off, and PBEsol and RPBE 3 to 4% too low."], "members": [{"member": "cuprite Cu₂O", "note": "In r²SCAN it lies 10% above the host's phonon bands. The light atom with the largest share is N (80%), which is nearest to Cu at 1.82 Å and Cu at 1.85 Å. Its form may be metastable in r²SCAN.", "r²SCAN": 711.0, "HSE06": 732.0, "PBEsol": 702.0, "RPBE": 696.0}, {"member": "α-Al₂O₃", "note": "In r²SCAN it lies 6% above the host's phonon bands. The light atom with the largest share is N (72%), which is nearest to Al at 1.83 Å and Al at 1.83 Å.", "r²SCAN": 932.0, "HSE06": 929.0, "PBEsol": 916.0, "RPBE": 929.0}], "agreement": {"margin": 10.0, "all methods": {"on_each_member's_sign": {"agree": 2, "disagree": 0}, "on_each_pair's_order": {"agree": 1, "disagree": 0}}, "HSE06 against r²SCAN": {"on_each_member's_sign": {"agree": 2, "disagree": 0}, "on_each_pair's_order": {"agree": 1, "disagree": 0}, "mean_difference": 9.0, "mean_absolute_difference_as_percent_of_the_mean_size": 1.5, "mean_absolute_difference_in_changes_between_members_as_percent_of_their_mean_size": 10.9}, "PBEsol against r²SCAN": {"on_each_member's_sign": {"agree": 2, "disagree": 0}, "on_each_pair's_order": {"agree": 1, "disagree": 0}, "mean_difference": -12.5, "mean_absolute_difference_as_percent_of_the_mean_size": 1.5, "mean_absolute_difference_in_changes_between_members_as_percent_of_their_mean_size": 3.2}, "RPBE against r²SCAN": {"on_each_member's_sign": {"agree": 2, "disagree": 0}, "on_each_pair's_order": {"agree": 1, "disagree": 0}, "mean_difference": -9.0, "mean_absolute_difference_as_percent_of_the_mean_size": 1.1, "mean_absolute_difference_in_changes_between_members_as_percent_of_their_mean_size": 5.4}}}]}